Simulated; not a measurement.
{"formula": "RaCaMgP2", "space_group": "Cmc2_1", "property": "orbital make-up of the electronic states", "method": {"name": "r²SCAN+rVV10, with Löwdin's projections of the states", "program": "our DFT code", "known_error": "In our tests on 61 crystals, our DFT code and VASP agreed within 0.05 eV on a centre and 1 point on a share nine times in ten, but another choice of orbitals often changes a share by 10 to 60% of itself, and typically moves a centre by 0.1 eV, or by 0.3 for an early metal's d and 0.7 for a metal's p."}, "notes": ["Our DFT code projects the states on free atoms' orbitals, made orthogonal by Löwdin's method, and our own script averages over energy, so counts and shares are approximate.", "A shell's centre is the mean energy of the middle 80% of its filled states, over all its element's atoms, and its marks are the means around their 10% and 90% points. Its count includes its share of the bonds, so a formally empty shell has one too.", "Energies are from the valence-band top, and states are counted down to −17 eV. A shell may have gaps between its marks, so its centre is a mean and needn't be a level. Weight in a distant band can pull a mark far out, and the centre too.", "The shares of the highest filled and the lowest empty state are means over any states that are degenerate with them. Those within 0.3 eV can differ, since a flatter band nearby can outweigh that state.", "The rest of the states lies in shells that aren't named, such as most elements' outer s, or in no orbital, as between the atoms. Most metals' empty p shells aren't projected on, so their neighbours' counts and shares take in part of that weight.", "The empty d shells of Ra and Ca are projected on for the shares, and not for the counts.", "The d shells of Ra and Ca are wide enough to take in part of the neighbours' states, so their weight in the filled states can be too high.", "The values leave out spin–orbit coupling.", "The remaining notes are on the crystal's structure and ground state.", "Nearly all the compounds of Ra from which the hull is built are copies of like elements' compounds, so a missing competing phase is likelier than usual."], "caution": "The crystal's structure or ground state is in some doubt; see the notes after the results.", "structure": {"cell": {"a": 4.375, "b": 17.716, "c": 6.992}, "sites": [["Ra", "4a", 0, 0.1982, 0], ["Ca", "4a", 0, 0.0252, 0.2863], ["Mg", "4a", 0, 0.4096, 0.1201], ["P", "4a", 0, 0.1576, 0.5283], ["P", "4a", 0, 0.4485, 0.4936]], "relaxed_in": "r²SCAN+rVV10", "starting_structure": "a guess, made by putting other elements into another crystal's structure, with its cell estimated from like compounds, by learned potentials and a fit to DFT's volumes"}, "values": {"filled_shells": {"P 3p": {"electrons_per_atom": 5.0, "centre_eV": -1.54, "lower_mark_eV": -3.0, "upper_mark_eV": -0.7}}, "shares_within_0.3_eV_of_the_valence_band_top_percent": {"P 3p": 85, "Ca 3d": 6, "Ra 6d": 5, "the rest": 5}, "shares_within_0.3_eV_of_the_conduction_band_bottom_percent": {"Ra 6d": 60, "Ca 3d": 23, "P 3p": 5, "the rest": 13}, "shares_of_the_highest_filled_state_percent": {"P 3p": 90, "Ca 3d": 5, "the rest": 4}, "shares_of_the_lowest_empty_state_percent": {"Ra 6d": 59, "Ca 3d": 26, "P 3p": 2, "the rest": 13}}, "ground_state": {"method": "r²SCAN+rVV10", "program": "our DFT code", "energy_above_hull_meV_per_atom": 0, "magnetic_order": "none"}, "notes_on_the_results": {"notes": ["The remaining notes are on the crystal's structure and ground state.", "At its size, the gap in r²SCAN+rVV10 is typically 20 to 40% too narrow, by our tests, and can be under half the real one."]}, "run_times": {"this_property": ["Our DFT code, r²SCAN+rVV10 single point with density of states, 2 runs (10 atoms, 144 k-points, 1,352-point k-mesh for the density of states): 32 to 58 s each on 16 vCPUs.", "Of these, the runs added for the analysis of the shells (methods run: r²SCAN+rVV10) used 8.5 vCPU-minutes.", "Of these, the runs added for the analysis of the band edges (methods run: r²SCAN+rVV10) used 15 vCPU-minutes.", "A calculation may also rest on runs that weren't added for it."]}}